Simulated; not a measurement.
{"formula": "Sr3Sb2", "space_group": "Pnma", "property": "band gap", "method": {"name": "HSE06, without phonons or spin–orbit coupling, but for the values that name the coupling", "program": "dft", "known_error": "In our tests on 150 semiconductors to which it gave 1 to 4 eV, HSE06 missed the measured gap by 0.3 eV on average, and was up to about 1 eV too narrow in ionic ones."}, "notes": ["The change that spin–orbit coupling makes to the gap is from HSE06 made self-consistent with it.", "In our tests on 16 gaps under 4 eV, HSE06 with the coupling was 0.2 eV narrower than measured on average, and it can be 1 eV narrower in an ionic crystal.", "Coordinates of k are in the reciprocal axes of the conventional cell."], "structure": {"cell": {"a": 8.527, "b": 4.845, "c": 18.123}, "sites": [["Sr", "4c", 0.0155, 0.25, 0.1077], ["Sr", "4c", 0.1425, 0.25, 0.7182], ["Sr", "4c", 0.3672, 0.25, 0.9369], ["Sb", "4c", 0.1505, 0.25, 0.3009], ["Sb", "4c", 0.2688, 0.25, 0.5451]], "relaxed_in": "r²SCAN+rVV10", "starting_structure": "a guess, made by putting other elements into another crystal's structure, and relaxing or resizing it with learned potentials"}, "values": {"band_gap_eV": 1.36, "gap_type": "indirect", "valence_top_at": "Γ", "conduction_bottom_at": "zone-boundary point k = (0, 0.5, 0.5)", "least_direct_gap_eV": 1.43, "least_direct_gap_at": "Γ", "band_gap_with_spin_orbit_eV": 1.28, "least_direct_gap_with_spin_orbit_eV": 1.36}, "ground_state": {"method": "r²SCAN+rVV10", "program": "dft", "energy_above_hull_meV_per_atom": 0, "band_gap_eV": 1.1, "band_gap_with_spin_orbit_eV": 1.04, "magnetic_order": "none"}, "run_times": {"this_property": ["HSE06 single point with band energies (20 atoms, 18 k-points, bands at 6 k-points): 49 s on 32 vCPUs (AMD EPYC).", "HSE06 single point with band energies (20 atoms, 6 k-points, bands at 1 k-point): 28 s on 16 vCPUs (AMD EPYC).", "HSE06+SOC single point with band energies (20 atoms, 6 k-points, bands at 1 k-point): 2.1 min on 32 vCPUs (AMD EPYC).", "Together these used 1.7 vCPU-hours."]}}